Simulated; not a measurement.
{"series": "Adsorption of the hydrogen halides on Mo(110), with half a layer of O in threefold hollows (2×1)", "what_changes": "the halogen", "about": "These values are gathered from the members' own records, and the series may have further members that aren't given here. A pair of members is compared in the methods that have both. The methods disagree on it if two put it in opposite orders, each by more than any stated margin, and it's otherwise too close to tell if one is within that margin. Signs are counted likewise. A percentage is null where the mean size is within the margin. Agreement between methods doesn't show that they're right.", "quantities": [{"quantity": "adsorption energy, in eV", "methods_and_checks": ["Plane-wave PAW DFT, with one adsorbate in a periodic slab's cell. A learned potential proposed the poses, r²SCAN+rVV10 relaxed the best, and the other functionals took its lowest structure, which they relaxed again on metals and left as it was elsewhere, so another form may be lower in them. Each value is for the lowest structure found in which the adsorbate stays whole, counted from the clean slab and the free adsorbate, and is negative for binding. A member that reacted in every start, or in effect in its lowest structure, is missing. Reactions weren't searched for and no barrier was calculated, so a member with no remark on a lower product may be only metastable too. Members can also differ in their cell, as each one's coverage shows, and unlike surfaces in their slab's thickness and in how fully they're ended."], "members": [{"member": "HF", "note": "0.9 per nm²; F bonded to the surface's Mo at 2.39 Å, hydrogen-bonded; the search also met a lower product of a reaction, at -1.61 eV in r²SCAN+rVV10; its class is unchecked against measurements", "r²SCAN+rVV10": -0.51, "rev-vdW-DF2": -0.4, "vdW-DF2": -0.36, "RPBE": -0.16}, {"member": "HCl", "note": "0.9 per nm²; Cl partly bonded to the surface's Mo at 2.98 Å, hydrogen-bonded; the search also met a lower product of a reaction, at -2.14 eV in r²SCAN+rVV10; its class is unchecked against measurements", "r²SCAN+rVV10": -0.42, "rev-vdW-DF2": -0.35, "vdW-DF2": -0.28}], "agreement": {"margin": 0.05, "all methods": {"on_each_member's_sign": {"agree": 2, "disagree": 0}, "on_each_pair's_order": {"agree": 0, "disagree": 0, "too_close_to_tell": 1}}, "rev-vdW-DF2 against r²SCAN+rVV10": {"on_each_member's_sign": {"agree": 2, "disagree": 0}, "on_each_pair's_order": {"agree": 0, "disagree": 0, "too_close_to_tell": 1}, "mean_difference": 0.09, "mean_absolute_difference_as_percent_of_the_mean_size": 19.4, "mean_absolute_difference_in_changes_between_members_as_percent_of_their_mean_size": 44.4}, "vdW-DF2 against r²SCAN+rVV10": {"on_each_member's_sign": {"agree": 2, "disagree": 0}, "on_each_pair's_order": {"agree": 1, "disagree": 0}, "mean_difference": 0.145, "mean_absolute_difference_as_percent_of_the_mean_size": 31.2, "mean_absolute_difference_in_changes_between_members_as_percent_of_their_mean_size": 11.1}}}]}